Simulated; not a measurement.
{"material": "amorphous Si₆₇Ta₁₇Y₁₀Al₆ oxide", "family": "silicate, aluminate and oxynitride glasses", "design": {"Al": 6, "Mg": 0, "Sr": 0, "La": 0, "Y": 10, "Sc": 0, "Ta": 17, "Ti": 0, "nitrogen": 0}, "nominal_atomic_percent": {"Si": 22.3, "Ta": 5.66, "Y": 3.33, "Al": 2.0, "O": 66.72}, "method": "One small cell of this glass, which a learned potential quenched from the melt. r²SCAN in the DFT code relaxed the atoms without spin, in a cell whose volume the potential had set, and HSE06 was run on the result. A gap lies between a cell's highest filled and lowest empty levels at Γ, so tail and defect states count. The formation energy is from the elements' crystals and O₂ and N₂ molecules, with no correction. The quench is many orders of magnitude faster than any real melt's, and the glass has no hydrogen or pores, so a deposited film may be denser or lighter. This composition may crystallise or unmix when it is really melted.", "check_against_measurements": "None of these values has been checked against measurements.", "atoms_in_the_cell": {"Al": 2, "O": 54, "Si": 17, "Ta": 5, "Y": 3}, "shows_crystalline_order": false, "formation_energy_ev_per_atom": -3.011, "r2scan_gap_ev": 3.92, "hse06_gap_ev": 5.051, "relaxation": {"converged": true, "steps": 11, "energy_change_ev": -0.155, "largest_force_left_ev_per_angstrom": 0.038}, "structure_from_the_learned_potential": {"cubic_cell_side_angstrom": 10.663, "positions_angstrom": {"Al": [[6.169, 7.761, 7.011], [8.553, 0.765, 1.406]], "O": [[7.036, 3.594, 3.217], [8.731, 0.141, 7.487], [2.304, 3.719, 0.605], [1.695, 4.992, 9.09], [4.68, 7.806, 6.089], [2.854, 2.931, 5.008], [7.967, 5.64, 4.636], [9.782, 10.615, 9.866], [6.288, 5.987, 2.599], [5.544, 8.916, 10.512], [3.798, 5.497, 6.995], [0.806, 1.399, 5.645], [0.611, 9.027, 1.226], [5.176, 1.877, 3.895], [9.739, 4.94, 8.714], [5.714, 3.891, 7.468], [10.203, 2.263, 8.411], [2.156, 6.742, 5.452], [5.9, 6.512, 8.241], [6.225, 9.346, 2.784], [3.24, 0.347, 7.67], [7.295, 0.378, 0.114], [4.76, 0.944, 9.856], [8.244, 3.363, 7.206], [6.815, 2.475, 9.332], [0.083, 5.954, 0.519], [10.186, 7.105, 5.012], [7.445, 0.983, 2.898], [4.326, 5.864, 4.398], [6.594, 9.441, 7.569], [0.356, 7.036, 7.446], [9.769, 8.018, 9.81], [7.587, 7.684, 0.767], [8.824, 5.414, 2.229], [1.576, 4.199, 3.054], [3.154, 0.35, 4.831], [4.241, 7.116, 1.949], [1.694, 7.859, 9.545], [6.55, 1.392, 6.887], [4.179, 4.411, 2.282], [2.254, 0.062, 10.11], [8.847, 9.882, 2.259], [10.118, 3.083, 3.79], [1.211, 9.04, 5.815], [7.527, 10.274, 5.087], [5.876, 2.247, 1.245], [0.657, 10.544, 7.929], [7.785, 7.527, 6.366], [8.255, 8.163, 3.787], [9.442, 2.178, 1.111], [2.973, 2.026, 2.605], [2.785, 2.503, 9.051], [4.24, 4.697, 9.497], [0.099, 3.98, 6.448]], "Si": [[9.741, 3.686, 7.717], [4.962, 5.196, 8.097], [6.35, 2.186, 2.823], [8.542, 7.119, 5.029], [7.576, 5.098, 3.171], [6.147, 1.52, 10.465], [2.778, 3.99, 9.701], [0.798, 7.448, 5.974], [6.829, 2.775, 7.722], [9.982, 0.669, 8.396], [3.58, 1.757, 4.126], [3.739, 6.537, 5.759], [7.676, 9.796, 3.487], [3.274, 0.956, 9.199], [2.789, 3.591, 2.155], [7.308, 10.632, 6.662], [4.663, 5.828, 2.847]], "Ta": [[0.334, 6.351, 9.298], [0.863, 3.193, 4.913], [0.832, 9.405, 10.147], [5.851, 8.099, 1.411], [1.921, 0.031, 6.31]], "Y": [[7.741, 9.116, 9.627], [10.358, 3.946, 1.667], [9.586, 7.595, 1.654]]}}, "structure_relaxed_by_dft": {"cubic_cell_side_angstrom": 10.663, "positions_angstrom": {"Al": [[6.095, 7.772, 6.999], [8.577, 0.77, 1.414]], "O": [[7.088, 3.587, 3.206], [8.681, 0.106, 7.578], [2.293, 3.73, 0.626], [1.685, 4.983, 9.115], [4.602, 7.797, 6.083], [2.864, 2.937, 4.972], [7.969, 5.655, 4.658], [9.832, 10.603, 9.868], [6.303, 5.998, 2.619], [5.568, 8.933, 10.528], [3.769, 5.465, 6.976], [0.813, 1.407, 5.605], [0.658, 9.011, 1.27], [5.201, 1.897, 3.885], [9.733, 4.945, 8.716], [5.695, 3.879, 7.46], [10.166, 2.268, 8.414], [2.09, 6.666, 5.447], [5.855, 6.503, 8.218], [6.23, 9.376, 2.758], [3.246, 0.354, 7.66], [7.307, 0.373, 0.122], [4.76, 0.956, 9.857], [8.221, 3.382, 7.194], [6.836, 2.447, 9.312], [0.096, 5.948, 0.529], [10.153, 7.161, 5.054], [7.465, 0.983, 2.897], [4.287, 5.878, 4.376], [6.546, 9.447, 7.572], [0.367, 7.079, 7.484], [9.802, 8.033, 9.864], [7.618, 7.714, 0.76], [8.852, 5.427, 2.252], [1.567, 4.183, 3.07], [3.169, 0.382, 4.814], [4.272, 7.124, 1.919], [1.691, 7.804, 9.623], [6.543, 1.388, 6.865], [4.176, 4.43, 2.262], [2.255, 0.027, 10.09], [8.874, 9.886, 2.264], [10.149, 3.017, 3.785], [1.288, 9.024, 5.814], [7.549, 10.261, 5.098], [5.911, 2.256, 1.234], [0.653, 10.604, 7.837], [7.723, 7.547, 6.362], [8.211, 8.155, 3.773], [9.441, 2.179, 1.068], [3.004, 2.037, 2.575], [2.762, 2.487, 9.08], [4.231, 4.675, 9.485], [0.079, 3.985, 6.444]], "Si": [[9.721, 3.689, 7.711], [4.932, 5.18, 8.077], [6.374, 2.192, 2.814], [8.506, 7.15, 5.043], [7.591, 5.112, 3.19], [6.157, 1.515, 10.459], [2.775, 3.977, 9.722], [0.787, 7.458, 6.003], [6.817, 2.768, 7.708], [9.992, 0.667, 8.401], [3.6, 1.78, 4.1], [3.686, 6.512, 5.745], [7.687, 9.804, 3.473], [3.265, 0.939, 9.202], [2.792, 3.603, 2.17], [7.3, 10.622, 6.67], [4.669, 5.848, 2.836]], "Ta": [[0.338, 6.343, 9.334], [0.87, 3.2, 4.905], [0.838, 9.359, 10.191], [5.889, 8.105, 1.408], [1.943, 0.044, 6.29]], "Y": [[7.764, 9.143, 9.622], [10.359, 3.915, 1.669], [9.62, 7.576, 1.64]]}}, "run_times": ["a learned potential's quench at 7 K/ps in LAMMPS, 4 melts to a run, 4 runs (399 to 400 atoms): 3,633 to 3,840 s each on 4 vCPUs (AMD EPYC).", "a learned potential's quench of 6 small cells in LAMMPS (78 atoms): 225 s on 4 vCPUs (AMD EPYC).", "r²SCAN relaxation, 6 runs (78 to 81 atoms): 35 to 123 s each on 16 vCPUs (Intel Xeon).", "r²SCAN single point, 6 runs (78 to 81 atoms): 11 to 20 s each on 16 vCPUs (AMD EPYC, Intel Xeon).", "HSE06 single point, 6 runs (78 to 81 atoms): 27 to 43 s each on 16 vCPUs (Intel Xeon)."]}